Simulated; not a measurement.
{"material": "R-3m Sr₃P₂O₈(0001) on C2/c CaAl₄O₇(100)", "family": "junctions of semiconductors and insulators", "design": {"substrate": "CaAl4O7", "film": "Sr3P2O8", "fit": 1}, "method": "One abrupt interface between two stoichiometric slabs in vacuum, at 0 K, with the film strained to the substrate. Indices are on the axes of each space group's standard setting. Each crystal was relaxed beforehand in r²SCAN+rVV10 in VASP. The learned potential PET-MAD ranked its faces and endings, and with D3 chose the arrangement, and but for magnetic metals and some other magnets set the film's thinning and inner displacements and each slab's far face, which DFT holds as they are. r²SCAN+rVV10 in our DFT code (PAW, 480 eV, dipole correction) relaxed up to 6 Å on each side of the interface, and the same atoms of each slab alone, for up to three pairs of endings. The values are those of the pair with the highest work of separation less the cost of its two cuts, which is the potential's less what the bare slabs gain in DFT. Band edges are those of the unstrained bulk crystals in HSE06, plus any spin–orbit shift from r²SCAN in VASP, lined up by the atoms' potentials in each slab's middle, and followed to the interface along any field there.", "check_against_measurements": {"summary": "The valence offsets were compared with published measurements on 103 pairs, whatever face was measured, and the conduction offsets on 40, many of them derived from measured gaps. They were 0.91 and 0.93 eV off (root mean square). Half of the valence offsets were within 0.38 eV, but 19 missed by over 1 eV, and the worst by 3.9 eV. Sorted afterwards, those with a face that is said to be made neutral by a partly filled plane, or with a warning of a field, did no better than predicting no change, and those with a gap of over 6 eV were about 1.2 eV off. The work and the dipole are unchecked. About a fifth of the library was added after this comparison: most of its magnets, ordered alloys and semimetals, every crystal of over 24 atoms, and those with Pr, Nd or a noble gas.", "properties": {"valence offset": {"bar": "missed, with a mean error in a change of 0.92 eV, against a bar of 0.35 and 1.76 for predicting no change", "least_change_taken_as_resolved": "0.95 eV"}, "conduction offset": {"bar": "missed, with a mean error in a change of 0.70 eV, against a bar of 0.35 and 1.42 for predicting no change", "least_change_taken_as_resolved": "0.95 eV"}}}, "known_limit": "Our DFT code often warns that a k-mesh, which is shifted off Γ, lacks the crystal's symmetry. For 107 bulk crystals with that warning, the HSE06 gaps were within 0.1 eV of VASP's. Its effect on the slabs is untested.", "warnings": ["Nothing tests how far the two crystals would react in time, or whether this interface could be grown. Other faces, endings or oxygen contents can give very different values."], "caution": "Some of these results are doubtful; see the notes after them.", "substrate": {"formula": "CaAl4O7", "space_group": "C2/c", "lattice_lengths_A": [12.825, 8.862, 5.441], "face": "(100)", "cells_in_the_ending": 1, "outer_planes_before_relaxing": "CaO, Al₂O₄ at 1.4 Å, Al₂ at 2.0 Å, O₂ at 2.4 Å (the cut goes through a plane of Ca₂O₂, and leaves it partly filled, with CaO)", "on_the_relaxed_bare_face": "each element's outermost atom lies at a depth of 0.0 Å for O, 0.4 Å for Ca and 1.1 Å for Al", "hse06_gap_eV": 5.88, "r2scan_rvv10_gap_without_spin_orbit_coupling_eV": 4.73, "spin_orbit_coupling_included": false, "bare_ionisation_energy_eV": 6.98, "bare_electron_affinity_eV": 1.11}, "film": {"formula": "Sr3P2O8", "space_group": "R-3m", "lattice_lengths_A": [5.363, 5.363, 19.742], "face": "(0001)", "cells_in_the_ending": 1, "outer_planes_before_relaxing": "Sr, O₃ at 0.5 Å, P at 1.1 Å, SrO₂ at 2.5 Å", "on_the_relaxed_bare_face": "each element's outermost atom lies at a depth of 0.0 Å for Sr, 0.3 Å for O and 0.9 Å for P", "note": "The lattice lengths are the unstrained crystal's, and the bare levels the strained film's.", "hse06_gap_eV": 7.53, "r2scan_rvv10_gap_without_spin_orbit_coupling_eV": 6.48, "spin_orbit_coupling_included": true, "bare_ionisation_energy_eV": 5.32, "bare_electron_affinity_eV": -2.21}, "fit": "2 cells of Sr₃P₂O₈(0001) on 1 of CaAl₄O₇(100), with [1-210] along [001], in 48.2 Å² and 150 atoms; the film is strained by +1.5% and −4.6% in the plane and +1.3% along its normal", "values": {"valence_offset_eV": 0.44, "conduction_offset_eV": 2.1, "work_of_separation_J_per_m2": 1.15, "shortest_distance_across_A": 2.33, "interface_dipole_eV": -1.22, "alignment": "staggered (type II), with the lower conduction edge in CaAl₄O₇ and the higher valence edge in Sr₃P₂O₈"}, "standard_errors": {}, "definitions": {"valence_offset_eV": "The film's valence edge less the substrate's.", "conduction_offset_eV": "The film's conduction edge less the substrate's.", "work_of_separation_J_per_m2": "The energy to part the interface into two relaxed slabs, with the film still strained.", "shortest_distance_across_A": "The shortest distance between an atom of the substrate and one of the film.", "interface_dipole_eV": "How far joining raises the film's levels against the substrate's, from where a common vacuum level puts them."}, "search": ["the learned potential PET-MAD, with D3's dispersion, relaxed 32 placings, and has a work of separation of 1.18 J/m² for this one", "CaAl₄O₇ ends, before relaxing and in one cell of its face, in CaO, Al₂O₄ at 1.4 Å, Al₂ at 2.0 Å, O₂ at 2.4 Å (the cut goes through a plane of Ca₂O₂, and leaves it partly filled, with CaO)", "Sr₃P₂O₈ ends, before relaxing and in one cell of its face, in Sr, O₃ at 0.5 Å, P at 1.1 Å, SrO₂ at 2.5 Å"], "other_endings": [], "bonding": "shortest distance across 2.33 Å (Sr–O, the film's atom first); contacts within 1.17 times their covalent radii and 0.7 Å of both atoms' shortest: Sr–O 6.2 per nm² at 2.33–2.79 Å, O–Ca 6.2 per nm² at 2.38–2.40 Å, Sr–Al 2.1 per nm² at 3.32 Å", "structure": {"cell_A": [[5.441, 0.0, 0.0], [0.0, 8.862, 0.0], [0.0, 0.0, 51.2]], "symbols": "Ca O O O O O Al Al Al Al O O O O Al Al Al Al O O O O Ca Ca O O O O O O Al Al Al Al O O O O Al Al Al Al O O O O Ca Ca O O O O O O Al Al Al Al O O O O Al Al Al Al O O O O Ca O Sr O O O P O Sr O P O O O Sr Sr O O O P O Sr O P O O O Sr Sr O O O P O Sr O P O O O Sr Sr O O O P O Sr O P O O O Sr Sr O O O P O Sr O P O O O Sr Sr O O O P O Sr O P O O O Sr", "substrate_atoms": 72, "positions_from_the_learned_potential_A": [[4.06, 6.54, 7.21], [3.19, 8.64, 6.8], [0.12, 5.06, 7.85], [3.0, 4.48, 7.62], [2.23, 6.87, 8.49], [4.98, 2.26, 7.68], [1.89, 8.49, 8.06], [4.22, 0.77, 7.87], [1.7, 5.21, 8.48], [4.45, 3.76, 8.27], [0.09, 8.49, 8.52], [2.78, 0.88, 8.96], [1.53, 4.71, 10.16], [4.25, 3.86, 10.11], [0.11, 8.08, 10.41], [2.83, 0.8, 10.69], [5.41, 4.89, 11.02], [2.74, 3.84, 11.09], [4.89, 6.55, 10.91], [2.26, 2.24, 11.41], [1.69, 8.39, 11.09], [4.46, 0.39, 11.13], [0.4, 1.71, 12.54], [3.12, 7.16, 12.54], [0.4, 4.14, 12.54], [3.12, 4.72, 12.54], [1.82, 0.47, 13.96], [4.54, 8.4, 13.96], [4.12, 2.26, 14.0], [1.4, 6.6, 14.0], [3.6, 3.91, 14.02], [0.88, 4.95, 14.02], [3.44, 0.77, 14.55], [0.72, 8.1, 14.55], [2.04, 3.93, 14.91], [4.76, 4.94, 14.91], [3.33, 0.5, 16.32], [0.61, 8.36, 16.32], [1.93, 3.66, 16.68], [4.65, 5.2, 16.68], [1.76, 0.52, 17.21], [4.48, 8.34, 17.21], [1.25, 2.17, 17.23], [3.97, 6.69, 17.23], [3.54, 3.96, 17.28], [0.82, 4.9, 17.28], [2.24, 6.14, 18.69], [4.96, 2.73, 18.69], [2.24, 8.57, 18.69], [4.96, 0.29, 18.69], [3.63, 4.93, 20.05], [0.87, 4.02, 20.03], [0.48, 6.72, 20.24], [3.13, 2.17, 19.85], [0.07, 8.4, 20.2], [2.74, 0.54, 20.16], [5.21, 5.21, 20.72], [2.5, 3.64, 20.45], [3.98, 8.6, 21.13], [1.25, 0.47, 21.2], [5.06, 4.7, 22.5], [2.46, 3.66, 22.17], [3.85, 8.16, 22.85], [1.12, 0.68, 23.05], [3.33, 4.91, 23.1], [0.97, 3.73, 23.14], [3.18, 6.59, 23.01], [0.49, 2.18, 23.6], [5.42, 8.3, 23.63], [2.66, 0.2, 23.76], [1.59, 7.02, 24.79], [1.93, 4.74, 24.25], [1.54, 6.99, 44.4], [0.07, 4.83, 43.98], [3.0, 4.82, 43.98], [4.25, 6.97, 44.11], [4.25, 5.57, 43.49], [1.53, 6.99, 42.06], [1.54, 4.05, 42.06], [4.25, 5.67, 41.95], [1.53, 7.03, 40.53], [2.99, 3.33, 40.03], [0.07, 3.33, 40.03], [1.53, 5.6, 39.98], [4.25, 5.59, 39.5], [1.53, 4.11, 37.9], [2.79, 6.35, 37.34], [0.28, 6.35, 37.34], [4.26, 4.08, 37.4], [4.26, 2.65, 36.83], [1.53, 4.05, 35.43], [4.25, 5.59, 35.36], [4.26, 2.7, 35.3], [1.53, 4.09, 33.9], [0.28, 4.82, 33.38], [2.79, 4.83, 33.38], [1.54, 2.66, 33.33], [4.25, 2.63, 32.83], [4.25, 5.59, 31.23], [2.79, 3.43, 30.78], [0.26, 3.43, 30.69], [1.52, 5.59, 30.79], [1.54, 4.16, 30.25], [4.32, 5.61, 28.63], [1.54, 7.08, 28.66], [1.63, 4.21, 28.72], [4.28, 5.65, 27.09], [3.11, 6.51, 26.57], [0.16, 6.26, 26.53], [4.16, 4.22, 26.55], [1.47, 3.94, 26.38], [4.26, 2.56, 44.4], [2.79, 0.4, 43.98], [0.28, 0.39, 43.98], [1.53, 2.54, 44.11], [1.53, 1.14, 43.49], [4.25, 2.56, 42.06], [4.26, 8.48, 42.06], [1.53, 1.24, 41.95], [4.25, 2.59, 40.53], [0.27, 7.76, 40.03], [2.79, 7.76, 40.03], [4.26, 1.16, 39.98], [1.53, 1.16, 39.5], [4.25, 8.54, 37.9], [0.07, 1.92, 37.34], [3.0, 1.92, 37.34], [1.54, 8.51, 37.4], [1.53, 7.09, 36.83], [4.25, 8.48, 35.43], [1.53, 1.16, 35.36], [1.54, 7.13, 35.3], [4.26, 8.52, 33.9], [3.0, 0.39, 33.38], [0.07, 0.4, 33.38], [4.26, 7.1, 33.33], [1.53, 7.06, 32.83], [1.53, 1.16, 31.23], [0.08, 7.84, 30.66], [3.01, 7.82, 30.65], [4.25, 1.14, 30.7], [4.26, 8.57, 30.12], [1.58, 0.88, 28.84], [4.15, 2.76, 28.7], [4.28, 8.6, 28.59], [1.49, 1.08, 27.33], [0.24, 1.89, 26.96], [2.73, 1.85, 26.85], [1.42, 8.61, 26.58], [4.24, 0.06, 26.05]], "relaxed_positions_A": [[4.06, 6.54, 7.21], [3.19, 8.64, 6.8], [0.12, 5.06, 7.85], [3.0, 4.48, 7.62], [2.23, 6.87, 8.49], [4.98, 2.26, 7.68], [1.89, 8.49, 8.06], [4.22, 0.77, 7.87], [1.7, 5.21, 8.48], [4.45, 3.76, 8.27], [0.09, 8.49, 8.52], [2.78, 0.88, 8.96], [1.53, 4.71, 10.16], [4.25, 3.86, 10.11], [0.11, 8.08, 10.41], [2.83, 0.8, 10.69], [5.41, 4.89, 11.02], [2.74, 3.84, 11.09], [4.89, 6.55, 10.91], [2.26, 2.24, 11.41], [1.69, 8.39, 11.09], [4.46, 0.39, 11.13], [0.4, 1.71, 12.54], [3.12, 7.16, 12.54], [0.4, 4.14, 12.54], [3.12, 4.72, 12.54], [1.82, 0.47, 13.96], [4.54, 8.4, 13.96], [4.12, 2.26, 14.0], [1.4, 6.6, 14.0], [3.6, 3.91, 14.02], [0.88, 4.95, 14.02], [3.44, 0.77, 14.55], [0.72, 8.1, 14.55], [2.04, 3.93, 14.91], [4.76, 4.94, 14.91], [3.33, 0.5, 16.32], [0.61, 8.36, 16.32], [1.93, 3.66, 16.68], [4.65, 5.2, 16.68], [1.76, 0.52, 17.21], [4.48, 8.34, 17.21], [1.25, 2.17, 17.23], [3.97, 6.69, 17.23], [3.54, 3.96, 17.28], [0.82, 4.9, 17.28], [2.24, 6.14, 18.69], [4.96, 2.73, 18.69], [2.24, 8.57, 18.69], [4.96, 0.29, 18.69], [3.62, 4.93, 20.05], [0.86, 4.02, 20.02], [0.47, 6.72, 20.24], [3.13, 2.17, 19.84], [0.07, 8.4, 20.2], [2.74, 0.54, 20.16], [5.21, 5.21, 20.72], [2.5, 3.63, 20.45], [3.99, 8.61, 21.13], [1.26, 0.47, 21.2], [5.05, 4.69, 22.49], [2.46, 3.65, 22.17], [3.85, 8.16, 22.85], [1.12, 0.67, 23.05], [3.32, 4.91, 23.09], [0.96, 3.73, 23.14], [3.18, 6.59, 22.99], [0.49, 2.17, 23.6], [5.42, 8.29, 23.62], [2.66, 0.2, 23.75], [1.59, 7.02, 24.8], [1.92, 4.74, 24.24], [1.53, 6.99, 44.4], [0.06, 4.82, 43.98], [3.0, 4.82, 43.99], [4.25, 6.97, 44.11], [4.25, 5.57, 43.49], [1.53, 6.98, 42.07], [1.53, 4.04, 42.06], [4.25, 5.67, 41.95], [1.53, 7.02, 40.53], [2.99, 3.32, 40.03], [0.07, 3.32, 40.03], [1.53, 5.59, 39.98], [4.25, 5.58, 39.5], [1.53, 4.11, 37.9], [2.79, 6.34, 37.34], [0.27, 6.35, 37.34], [4.25, 4.08, 37.4], [4.25, 2.65, 36.83], [1.53, 4.04, 35.43], [4.25, 5.58, 35.36], [4.25, 2.69, 35.3], [1.53, 4.09, 33.9], [0.27, 4.82, 33.38], [2.79, 4.82, 33.38], [1.53, 2.66, 33.33], [4.25, 2.63, 32.83], [4.25, 5.59, 31.23], [2.79, 3.42, 30.78], [0.26, 3.42, 30.69], [1.52, 5.58, 30.79], [1.54, 4.15, 30.24], [4.32, 5.61, 28.63], [1.53, 7.07, 28.67], [1.63, 4.2, 28.72], [4.28, 5.65, 27.09], [3.1, 6.51, 26.57], [0.16, 6.25, 26.53], [4.16, 4.22, 26.55], [1.47, 3.94, 26.38], [4.25, 2.56, 44.4], [2.78, 0.39, 43.98], [0.28, 0.39, 43.99], [1.53, 2.54, 44.11], [1.53, 1.14, 43.49], [4.25, 2.55, 42.07], [4.25, 8.48, 42.06], [1.53, 1.23, 41.95], [4.25, 2.59, 40.53], [0.27, 7.75, 40.03], [2.79, 7.75, 40.03], [4.25, 1.16, 39.98], [1.53, 1.15, 39.5], [4.25, 8.54, 37.9], [0.07, 1.91, 37.34], [2.99, 1.92, 37.34], [1.53, 8.51, 37.4], [1.53, 7.08, 36.83], [4.25, 8.47, 35.43], [1.53, 1.15, 35.36], [1.53, 7.12, 35.3], [4.25, 8.52, 33.9], [2.99, 0.39, 33.38], [0.07, 0.39, 33.38], [4.26, 7.09, 33.33], [1.53, 7.06, 32.83], [1.53, 1.15, 31.23], [0.08, 7.84, 30.66], [3.01, 7.82, 30.64], [4.24, 1.13, 30.69], [4.26, 8.56, 30.12], [1.59, 0.88, 28.84], [4.14, 2.75, 28.71], [4.28, 8.6, 28.59], [1.49, 1.09, 27.34], [0.24, 1.89, 26.97], [2.73, 1.86, 26.84], [1.42, 8.61, 26.58], [4.24, 0.06, 26.06]], "largest_force_eV_per_A": 0.039}, "notes_on_the_results": {"warnings": ["CaAl₄O₇'s bare levels, and so the dipole, are those of its partly filled plane, and may be far from a real surface's. So may the line-up, where the crystals hardly bond."]}, "run_times": ["structure search with the learned potential PET-MAD and D3 (150 atoms): 583 s on 16 vCPUs (AMD EPYC).", "r²SCAN+rVV10 potentials and edges of a bulk crystal in our DFT code, 2 runs (13 to 24 atoms): 5 to 6 s each on 16 vCPUs (AMD EPYC).", "HSE06 band edges of a bulk crystal in our DFT code, 2 runs (13 to 24 atoms): 11 to 12 s each on 16 vCPUs (AMD EPYC).", "r²SCAN+rVV10 relaxation of a slab in our DFT code, 3 runs (72 to 150 atoms): 33 to 359 s each on 16 vCPUs (AMD EPYC, Intel Xeon).", "r²SCAN+rVV10 single point of a slab in our DFT code, 3 runs (72 to 150 atoms): 59 to 221 s each on 16 vCPUs (Intel Xeon)."]}